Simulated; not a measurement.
{"series": "Adsorption of the compounds MCl4 on a free monolayer of WS₂, beyond DFT", "what_changes": "the central atom M", "about": "These values are gathered from the members' own records, and the series may have further members that aren't given here. A pair of members is compared in the methods that have both. The methods disagree on it if two put it in opposite orders, each by more than any stated margin, and it's otherwise too close to tell if one is within that margin. Signs are counted likewise. A percentage is null where the mean size is within the margin. Agreement between methods doesn't show that they're right.", "quantities": [{"quantity": "adsorption energy, in eV", "methods_and_checks": ["Plane-wave PAW DFT, with one adsorbate in a periodic slab's cell. A learned potential proposed the poses, r²SCAN+rVV10 relaxed the best, and the other functionals took its lowest structure, which they relaxed again on metals and left as it was elsewhere, so another form may be lower in them. Each value is for the lowest structure found in which the adsorbate stays whole, counted from the clean slab and the free adsorbate, and is negative for binding. A member that reacted in every start, or in effect in its lowest structure, is missing. Reactions weren't searched for and no barrier was calculated, so a member with no remark on a lower product may be only metastable too. Members can also differ in their cell, as each one's coverage shows, and unlike surfaces in their slab's thickness and in how fully they're ended. The methods beyond DFT are single points on r²SCAN+rVV10's structures. The RPA takes the whole slab and PBEsol's orbitals, and rSE adds renormalised single excitations. A CCSD(T)-corrected value is RPA+rSE's on the slab, or failing that r²SCAN+rVV10's, plus CCSD(T)'s difference from it on a capped cluster."], "members": [{"member": "SiCl4", "note": "0.7 per nm²; no bond to the surface; in r²SCAN+rVV10 its class is unchecked against measurements; in RPA+rSE its class is unchecked against measurements", "RPA+rSE": -0.38, "RPA": -0.34, "r²SCAN+rVV10": -0.38, "rev-vdW-DF2": -0.37, "RPBE-D3": -0.44, "HSE06-D3": -0.65, "ωB97M-V": -0.48}, {"member": "TiCl4", "note": "0.7 per nm²; no bond to the surface; in r²SCAN+rVV10 its class is unchecked against measurements; in RPA+rSE its class is unchecked against measurements", "RPA+rSE": -0.45, "RPA": -0.39, "r²SCAN+rVV10": -0.41, "rev-vdW-DF2": -0.4, "RPBE-D3": -0.5, "HSE06-D3": -0.74, "ωB97M-V": -0.51}, {"member": "HfCl4", "note": "0.7 per nm²; no bond to the surface; in r²SCAN+rVV10 its class is unchecked against measurements; in RPA+rSE its class is unchecked against measurements", "RPA+rSE": -0.45, "RPA": -0.4, "r²SCAN+rVV10": -0.44, "rev-vdW-DF2": -0.41, "RPBE-D3": -0.52, "HSE06-D3": -0.79, "ωB97M-V": -0.54}], "agreement": {"margin": 0.05, "all methods": {"on_each_member's_sign": {"agree": 3, "disagree": 0}, "on_each_pair's_order": {"agree": 0, "disagree": 0, "too_close_to_tell": 3}}, "RPA against RPA+rSE": {"on_each_member's_sign": {"agree": 3, "disagree": 0}, "on_each_pair's_order": {"agree": 1, "disagree": 0, "too_close_to_tell": 2}, "mean_difference": 0.05, "mean_absolute_difference_as_percent_of_the_mean_size": 11.7, "mean_absolute_difference_in_changes_between_members_as_percent_of_their_mean_size": null}, "r²SCAN+rVV10 against RPA+rSE": {"on_each_member's_sign": {"agree": 3, "disagree": 0}, "on_each_pair's_order": {"agree": 1, "disagree": 0, "too_close_to_tell": 2}, "mean_difference": 0.0167, "mean_absolute_difference_as_percent_of_the_mean_size": 3.9, "mean_absolute_difference_in_changes_between_members_as_percent_of_their_mean_size": null}, "rev-vdW-DF2 against RPA+rSE": {"on_each_member's_sign": {"agree": 3, "disagree": 0}, "on_each_pair's_order": {"agree": 0, "disagree": 0, "too_close_to_tell": 3}, "mean_difference": 0.0333, "mean_absolute_difference_as_percent_of_the_mean_size": 7.8, "mean_absolute_difference_in_changes_between_members_as_percent_of_their_mean_size": null}, "RPBE-D3 against RPA+rSE": {"on_each_member's_sign": {"agree": 3, "disagree": 0}, "on_each_pair's_order": {"agree": 2, "disagree": 0, "too_close_to_tell": 1}, "mean_difference": -0.06, "mean_absolute_difference_as_percent_of_the_mean_size": 14.1, "mean_absolute_difference_in_changes_between_members_as_percent_of_their_mean_size": null}, "HSE06-D3 against RPA+rSE": {"on_each_member's_sign": {"agree": 3, "disagree": 0}, "on_each_pair's_order": {"agree": 2, "disagree": 0, "too_close_to_tell": 1}, "mean_difference": -0.3, "mean_absolute_difference_as_percent_of_the_mean_size": 70.3, "mean_absolute_difference_in_changes_between_members_as_percent_of_their_mean_size": null}, "ωB97M-V against RPA+rSE": {"on_each_member's_sign": {"agree": 3, "disagree": 0}, "on_each_pair's_order": {"agree": 1, "disagree": 0, "too_close_to_tell": 2}, "mean_difference": -0.0833, "mean_absolute_difference_as_percent_of_the_mean_size": 19.5, "mean_absolute_difference_in_changes_between_members_as_percent_of_their_mean_size": null}}}]}